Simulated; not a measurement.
{"material": "I4/mcm Ta₅Ge₃(101) on Cm ScAl₃N₄(010) [wurtzite (11-20)]", "family": "metals on semiconductors and insulators", "design": {"substrate": "ScAl3N4", "film": "Ta5Ge3", "fit": 1}, "method": "One abrupt interface between two stoichiometric slabs in vacuum, at 0 K, with the film strained to the substrate. Indices are on the axes of each space group's standard setting. Each crystal was relaxed beforehand in r²SCAN+rVV10 in VASP. The learned potential PET-MAD ranked its faces and endings, and with D3 chose the arrangement, and but for magnetic metals and some other magnets set the film's thinning and inner displacements and each slab's far face, which DFT holds as they are. r²SCAN+rVV10 in our DFT code (PAW, 480 eV, dipole correction) relaxed up to 6 Å on each side of the interface, and the same atoms of each slab alone, for up to three pairs of endings. The values are those of the pair with the highest work of separation less the cost of its two cuts, which is the potential's less what the bare slabs gain in DFT. Band edges are those of the unstrained bulk crystals in HSE06, plus any spin–orbit shift from r²SCAN in VASP, lined up by the atoms' potentials in each slab's middle, and followed to the interface along any field there.", "check_against_measurements": {"summary": "The barriers were compared with published measurements on 249 pairs, whatever face was measured and with a pair's two barriers related by its measured gap, and were 0.45 eV off for electrons and 0.53 for holes (root mean square), with the largest misses on wide gaps. Their differences between two substrates under one metal beat predicting none, though for electrons only narrowly without the gaps of over 5 eV, but those between two metals on one substrate didn't: they were 0.44 eV off against 0.38, though 70% of those measured at 0.2 eV or more had the right sign. The works were compared with those of 62 pairs, mostly from liquid drops on ceramics or glass and then raised by 28% (the median by which the solid metals' calculated surface energies exceed their liquids' measured surface tensions), and were 0.76 J/m² too high on average, most of all on nitrides, SiC and diamond, and their differences were worse than predicting none (1.04 against 0.54 J/m²). The dipole is unchecked. Where two metals' barriers were calculated to differ by 0.65 eV or more, the measured difference was typically a third of that, so a ranking of metals is the calculation's, and may not hold in real contacts. The 25 electron barriers that were calculated at 0.6 eV or less, with 1.5 eV or more for holes, were 0.5 eV too low on average. About a fifth of the library was added after this comparison: most of its magnets, ordered alloys and semimetals, every crystal of over 24 atoms, and those with Pr, Nd or a noble gas. Eleven electron barriers with those metals, seven of them Cr's, were then 0.77 eV off, or 0.43 without Cr on BN, which was 2.2 eV too low. Three more were stopped unfinished.", "properties": {"electron barrier": {"bar": "missed, with an error in a change of substrate of 0.63 eV, against a bar of 0.40 and 1.31 for predicting no change", "least_change_taken_as_resolved": "0.65 eV"}, "hole barrier": {"bar": "missed, with an error in a change of substrate of 0.80 eV, against a bar of 0.40 and 1.71 for predicting no change", "least_change_taken_as_resolved": "0.8 eV"}}, "failed": {"a barrier's change between two metals on one substrate": "an error of 0.44 eV, against a bar of 0.40 and 0.38 for predicting no change", "work of separation": "an error in a change of 1.04 J/m², against a bar of 0.45 and 0.54 for predicting no change"}}, "known_limit": "Against measurements of liquid metals on crystals with a gap, this method's works of separation did worse than predicting no change. They are those of ideal, clean faces, and can be many times the measured ones, above all on diamond, SiC and nitrides. Our DFT code often warns that a k-mesh, which is shifted off Γ, lacks the crystal's symmetry. For 107 bulk crystals with that warning, the HSE06 gaps were within 0.1 eV of VASP's. Its effect on the slabs is untested.", "warnings": ["ScAl₃N₄ is a small ordered cell, which stands for a crystal whose mixed atoms are usually disordered. Its gap and band edges may differ from a random one's by a few tenths of an eV.", "Nothing tests how far the two crystals would react in time, or whether this interface could be grown. Other faces, endings or oxygen contents can give very different values."], "substrate": {"formula": "ScAl3N4", "space_group": "Cm", "lattice_lengths_A": [11.554, 3.202, 5.592], "face": "(010)", "cells_in_the_ending": 1, "outer_planes_before_relaxing": "ScAl₃N₄, ScAl₃N₄ at 1.6 Å", "on_the_relaxed_bare_face": "each element's outermost atom lies at a depth of 0.0 Å for Sc, 0.1 Å for N and 0.4 Å for Al", "hse06_gap_eV": 5.04, "r2scan_rvv10_gap_without_spin_orbit_coupling_eV": 4.23, "spin_orbit_coupling_included": false, "bare_ionisation_energy_eV": 6.02, "bare_electron_affinity_eV": 0.98}, "film": {"formula": "Ta5Ge3", "space_group": "I4/mcm", "lattice_lengths_A": [10.078, 10.078, 5.142], "face": "(101)", "cells_in_the_ending": 1, "outer_planes_before_relaxing": "Ta, Ta at 0.7 Å, TaGe at 1.2 Å, Ta₂Ge at 1.5 Å", "on_the_relaxed_bare_face": "each element's outermost atom lies at a depth of 0.0 Å for Ta and 0.7 Å for Ge", "note": "The lattice lengths are the unstrained crystal's, and the bare levels the strained film's.", "bare_work_function_eV": 3.96}, "fit": "2 cells of Ta₅Ge₃(101) on 2 of ScAl₃N₄(010), with [010] along [101], in 113.1 Å² and 288 atoms; the film is strained by +0.3% and −1.1% in the plane and +0.5% along its normal", "values": {"electron_barrier_eV": 1.74, "hole_barrier_eV": 3.3, "work_of_separation_J_per_m2": 2.6, "shortest_distance_across_A": 2.03, "interface_dipole_eV": 1.24}, "standard_errors": {}, "definitions": {"electron_barrier_eV": "The substrate's conduction edge less the Fermi level.", "hole_barrier_eV": "The Fermi level less the substrate's valence edge.", "work_of_separation_J_per_m2": "The energy to part the interface into two relaxed slabs, with the film still strained.", "shortest_distance_across_A": "The shortest distance between an atom of the substrate and one of the film.", "interface_dipole_eV": "How far joining raises the film's levels against the substrate's, from where a common vacuum level puts them."}, "search": ["the learned potential PET-MAD, with D3's dispersion, relaxed 96 placings of 3 pairs of endings, and has a work of separation of 2.78 J/m² for this one", "ScAl₃N₄ ends, before relaxing and in one cell of its face, in ScAl₃N₄, ScAl₃N₄ at 1.6 Å", "Ta₅Ge₃ ends, before relaxing and in one cell of its face, in Ta, Ta at 0.7 Å, TaGe at 1.2 Å, Ta₂Ge at 1.5 Å", "ScAl₃N₄'s indices are on its ordered cell's axes, and its (010) is the (11-20) face of its parent wurtzite"], "other_endings": ["in the same DFT with Ta₅Ge₃ ending in Ta, TaGe at 0.6 Å, Ta₂Ge at 0.8 Å, Ge at 1.2 Å, which ranks 0.12 J/m² behind: electron barrier 1.87 eV, hole barrier 3.17 eV, dipole +1.43 eV and work of separation 2.36 J/m², with a bare work function of 4.29 eV for Ta₅Ge₃ and Ta–N nearest across (its joined cell's furthest atom, of Sc, moved 0.41 Å)", "in the same DFT with Ta₅Ge₃ ending in TaGe, Ta₂Ge at 0.4 Å, Ge at 0.8 Å, Ta at 1.2 Å, which ranks 0.34 J/m² behind: electron barrier 1.84 eV, hole barrier 3.20 eV, dipole +1.44 eV and work of separation 2.35 J/m², with a bare work function of 4.26 eV for Ta₅Ge₃ and Ge–N nearest across (its joined cell's furthest atom, of Ge, moved 0.49 Å)"], "bonding": "shortest distance across 2.03 Å (Ta–N, the film's atom first); contacts within 1.17 times their covalent radii and 0.7 Å of both atoms' shortest: Ta–N 7.1 per nm² at 2.03–2.19 Å, Ge–Sc 1.8 per nm² at 2.64–3.21 Å, Ge–Al 0.9 per nm² at 2.65 Å, Ta–Al 1.8 per nm² at 2.69–2.78 Å, Ta–Sc 0.9 per nm² at 2.76 Å", "structure": {"cell_A": [[0.0, 10.111, 0.0], [-11.184, 0.0, 0.0], [0.0, 0.0, 46.08]], "symbols": "Sc Al Al Al N N N N Sc Al Al Al N N N N Sc Al Al Al N N N N Sc Al Al Al N N N N Sc Al Al Al N N N N Sc Al Al Al N N N N Sc Al Al Al N N N N Sc Al Al Al N N N N Sc Al Al Al N N N N Sc Al Al Al N N N N Sc Al Al Al N N N N Sc Al Al Al N N N N Sc Al Al Al N N N N Sc Al Al Al N N N N Sc Al Al Al N N N N Sc Al Al Al N N N N Sc Al Al Al N N N N Sc Al Al Al N N N N Sc Al Al Al N N N N Sc Al Al Al N N N N Sc Al Al Al N N N N Sc Al Al Al N N N N Sc Al Al Al N N N N Sc Al Al Al N N N N Ge Ta Ta Ge Ta Ge Ta Ta Ge Ta Ta Ge Ta Ge Ta Ta Ge Ta Ta Ge Ta Ge Ta Ta Ge Ta Ta Ge Ta Ge Ta Ta Ge Ta Ta Ge Ta Ge Ta Ta Ge Ta Ta Ge Ta Ge Ta Ta Ge Ta Ta Ge Ta Ge Ta Ta Ge Ta Ta Ge Ta Ge Ta Ta Ge Ta Ta Ge Ta Ge Ta Ta Ge Ta Ta Ge Ta Ge Ta Ta Ge Ta Ta Ge Ta Ge Ta Ta Ge Ta Ta Ge Ta Ge Ta Ta", "substrate_atoms": 192, "positions_from_the_learned_potential_A": [[-2.88, 4.99, 6.9], [-1.11, 2.71, 7.48], [-2.58, 0.13, 7.35], [-1.18, 7.66, 7.39], [-0.95, 4.47, 7.19], [-2.73, 1.93, 7.27], [-1.04, 9.41, 6.98], [-2.81, 6.93, 7.26], [-5.57, 10.06, 8.58], [-3.72, 7.6, 8.72], [-5.61, 5.1, 8.68], [-3.76, 2.55, 8.72], [-3.59, 9.51, 8.72], [-5.59, 7.06, 8.73], [-3.86, 4.41, 8.6], [-5.59, 2.03, 8.77], [-2.82, 5.04, 10.26], [-0.91, 2.62, 10.36], [-2.75, 0.04, 10.32], [-0.96, 7.6, 10.35], [-0.82, 4.52, 10.32], [-2.77, 2.01, 10.33], [-1.01, 9.48, 10.26], [-2.81, 7.12, 10.34], [-5.59, 10.11, 11.91], [-3.69, 7.68, 11.91], [-5.56, 5.11, 11.91], [-3.73, 2.54, 11.91], [-3.59, 9.58, 11.91], [-5.55, 7.07, 11.91], [-3.83, 4.41, 11.91], [-5.59, 2.08, 11.91], [-2.79, 5.05, 13.51], [-0.89, 2.63, 13.51], [-2.76, 0.05, 13.51], [-0.93, 7.6, 13.51], [-0.8, 4.53, 13.51], [-2.76, 2.01, 13.51], [-1.04, 9.47, 13.51], [-2.79, 7.13, 13.51], [-5.59, 10.11, 15.11], [-3.69, 7.68, 15.11], [-5.56, 5.11, 15.11], [-3.73, 2.54, 15.11], [-3.59, 9.58, 15.11], [-5.55, 7.07, 15.11], [-3.83, 4.41, 15.11], [-5.59, 2.08, 15.11], [-2.79, 5.05, 16.71], [-0.89, 2.63, 16.71], [-2.76, 0.05, 16.71], [-0.93, 7.6, 16.71], [-0.8, 4.53, 16.71], [-2.76, 2.01, 16.71], [-1.04, 9.47, 16.71], [-2.79, 7.13, 16.71], [-5.59, 10.11, 18.31], [-3.69, 7.68, 18.31], [-5.56, 5.11, 18.31], [-3.73, 2.54, 18.31], [-3.59, 9.58, 18.31], [-5.55, 7.07, 18.31], [-3.83, 4.41, 18.31], [-5.59, 2.08, 18.31], [-2.8, 5.04, 19.94], [-0.9, 2.63, 19.88], [-2.77, 0.05, 19.9], [-0.95, 7.6, 19.86], [-0.81, 4.52, 19.91], [-2.76, 2.02, 19.93], [-1.05, 9.46, 19.91], [-2.8, 7.12, 19.9], [-5.62, 10.11, 21.54], [-3.71, 7.67, 21.46], [-5.53, 5.11, 21.5], [-3.74, 2.57, 21.49], [-3.63, 9.58, 21.5], [-5.56, 7.05, 21.5], [-3.8, 4.44, 21.64], [-5.59, 2.08, 21.45], [-2.79, 4.99, 23.33], [-0.89, 2.6, 23.07], [-2.78, 0.08, 23.06], [-0.97, 7.61, 22.9], [-0.8, 4.48, 23.12], [-2.75, 2.02, 23.12], [-1.08, 9.47, 23.04], [-2.78, 7.09, 23.05], [-5.62, 9.95, 24.82], [-3.62, 7.8, 24.55], [-5.51, 5.09, 24.64], [-3.85, 2.37, 24.62], [-3.6, 9.69, 24.69], [-5.43, 7.01, 24.58], [-3.89, 4.22, 24.95], [-5.66, 1.94, 24.45], [-8.47, 4.99, 6.9], [-6.7, 2.71, 7.48], [-8.17, 0.13, 7.35], [-6.78, 7.66, 7.39], [-6.54, 4.47, 7.19], [-8.33, 1.93, 7.27], [-6.63, 9.41, 6.98], [-8.4, 6.93, 7.26], [-11.16, 10.06, 8.58], [-9.32, 7.6, 8.72], [-0.02, 5.1, 8.68], [-9.35, 2.55, 8.72], [-9.18, 9.51, 8.72], [-11.18, 7.06, 8.73], [-9.46, 4.41, 8.6], [-11.18, 2.03, 8.77], [-8.41, 5.04, 10.26], [-6.5, 2.62, 10.36], [-8.34, 0.04, 10.32], [-6.55, 7.6, 10.35], [-6.41, 4.52, 10.32], [-8.36, 2.01, 10.33], [-6.6, 9.48, 10.26], [-8.4, 7.12, 10.34], [-11.18, 10.11, 11.91], [-9.28, 7.68, 11.91], [-11.15, 5.11, 11.91], [-9.32, 2.54, 11.91], [-9.19, 9.58, 11.91], [-11.14, 7.07, 11.91], [-9.43, 4.41, 11.91], [-11.18, 2.08, 11.91], [-8.39, 5.05, 13.51], [-6.48, 2.63, 13.51], [-8.35, 0.05, 13.51], [-6.53, 7.6, 13.51], [-6.39, 4.53, 13.51], [-8.35, 2.01, 13.51], [-6.63, 9.47, 13.51], [-8.39, 7.13, 13.51], [-11.18, 10.11, 15.11], [-9.28, 7.68, 15.11], [-11.15, 5.11, 15.11], [-9.32, 2.54, 15.11], [-9.19, 9.58, 15.11], [-11.14, 7.07, 15.11], [-9.43, 4.41, 15.11], [-11.18, 2.08, 15.11], [-8.39, 5.05, 16.71], [-6.48, 2.63, 16.71], [-8.35, 0.05, 16.71], [-6.53, 7.6, 16.71], [-6.39, 4.53, 16.71], [-8.35, 2.01, 16.71], [-6.63, 9.47, 16.71], [-8.39, 7.13, 16.71], [-11.18, 10.11, 18.31], [-9.28, 7.68, 18.31], [-11.15, 5.11, 18.31], [-9.32, 2.54, 18.31], [-9.19, 9.58, 18.31], [-11.14, 7.07, 18.31], [-9.43, 4.41, 18.31], [-11.18, 2.08, 18.31], [-8.39, 5.05, 19.92], [-6.49, 2.63, 19.87], [-8.35, 0.04, 19.91], [-6.53, 7.6, 19.89], [-6.39, 4.53, 19.93], [-8.35, 2.01, 19.92], [-6.62, 9.47, 19.94], [-8.38, 7.13, 19.91], [-11.17, 0.01, 21.46], [-9.28, 7.66, 21.46], [-11.15, 5.08, 21.49], [-9.35, 2.55, 21.47], [-9.19, 9.57, 21.55], [-11.14, 7.04, 21.43], [-9.41, 4.42, 21.57], [-0.01, 2.08, 21.49], [-8.39, 5.05, 23.2], [-6.52, 2.61, 22.96], [-8.38, 10.11, 23.18], [-6.52, 7.58, 23.07], [-6.4, 4.51, 23.12], [-8.37, 1.99, 23.08], [-6.66, 9.42, 23.18], [-8.37, 7.1, 23.09], [-0.1, 10.02, 24.67], [-9.4, 7.62, 24.54], [-0.02, 5.11, 24.71], [-9.31, 2.63, 24.58], [-9.3, 9.45, 24.78], [-11.16, 7.05, 24.4], [-9.41, 4.53, 24.89], [-11.11, 2.0, 24.61], [-3.19, 8.3, 39.18], [-9.28, 0.61, 38.75], [-1.23, 9.99, 38.86], [-6.74, 9.84, 38.95], [-4.15, 0.56, 38.47], [-4.67, 3.18, 38.59], [-5.5, 7.61, 37.98], [-6.9, 2.09, 37.51], [-7.66, 6.52, 36.85], [-8.25, 9.13, 36.68], [-0.07, 9.87, 36.58], [-5.74, 9.91, 36.55], [-3.14, 9.13, 36.38], [-9.14, 1.46, 36.12], [-4.44, 2.02, 35.8], [-5.73, 7.65, 35.04], [-6.57, 3.17, 34.65], [-7.07, 0.57, 34.37], [-10.12, 9.91, 34.25], [-4.52, 9.93, 34.24], [-1.94, 0.57, 34.12], [-8.04, 8.24, 33.86], [-3.26, 7.67, 33.44], [-4.6, 2.06, 32.76], [-5.41, 6.55, 32.34], [-5.92, 9.16, 32.07], [-8.94, 9.91, 31.95], [-3.35, 9.93, 31.95], [-6.38, 4.11, 31.82], [-6.88, 1.5, 31.58], [-7.69, 7.1, 31.12], [-3.43, 7.63, 30.47], [-4.22, 3.18, 30.04], [-4.76, 0.55, 29.81], [-7.76, 9.93, 29.69], [-2.24, 9.89, 29.53], [-5.26, 5.58, 29.45], [-5.72, 8.21, 29.36], [-6.52, 2.67, 28.9], [-7.77, 7.14, 28.13], [-8.75, 1.57, 27.86], [-3.46, 9.19, 26.96], [-6.53, 9.9, 27.43], [-0.87, 9.86, 27.2], [-9.39, 9.27, 26.95], [-4.57, 1.55, 27.26], [-5.44, 7.25, 26.64], [-6.77, 2.36, 26.11], [-8.79, 3.24, 39.18], [-3.69, 5.67, 38.75], [-6.82, 4.94, 38.86], [-1.15, 4.78, 38.95], [-9.74, 5.61, 38.47], [-10.26, 8.23, 38.59], [-11.09, 2.56, 37.98], [-1.31, 7.14, 37.51], [-2.07, 1.47, 36.85], [-2.66, 4.07, 36.68], [-5.66, 4.81, 36.58], [-0.15, 4.85, 36.55], [-8.74, 4.07, 36.38], [-3.55, 6.52, 36.12], [-10.04, 7.08, 35.8], [-0.14, 2.6, 35.04], [-0.98, 8.23, 34.65], [-1.48, 5.62, 34.37], [-4.52, 4.86, 34.25], [-10.11, 4.87, 34.24], [-7.53, 5.62, 34.12], [-2.45, 3.18, 33.86], [-8.85, 2.62, 33.44], [-10.19, 7.12, 32.76], [-11.0, 1.5, 32.34], [-0.33, 4.11, 32.07], [-3.35, 4.86, 31.95], [-8.94, 4.87, 31.95], [-0.79, 9.16, 31.82], [-1.29, 6.55, 31.58], [-2.09, 2.04, 31.12], [-9.03, 2.59, 30.48], [-9.81, 8.23, 30.03], [-10.35, 5.61, 29.8], [-2.16, 4.87, 29.67], [-7.85, 4.85, 29.53], [-10.82, 0.53, 29.49], [-0.13, 3.17, 29.33], [-0.93, 7.69, 28.91], [-2.21, 2.08, 28.15], [-3.13, 6.59, 27.83], [-9.15, 4.15, 26.92], [-0.95, 4.85, 27.34], [-6.56, 4.86, 27.06], [-3.93, 4.17, 27.01], [-10.14, 6.67, 27.27], [-11.11, 2.2, 26.64], [-1.11, 7.37, 26.08]], "relaxed_positions_A": [[-2.88, 4.99, 6.9], [-1.11, 2.71, 7.48], [-2.58, 0.13, 7.35], [-1.18, 7.66, 7.39], [-0.95, 4.47, 7.19], [-2.73, 1.93, 7.27], [-1.04, 9.41, 6.98], [-2.81, 6.93, 7.26], [-5.57, 10.06, 8.58], [-3.72, 7.6, 8.72], [-5.61, 5.1, 8.68], [-3.76, 2.55, 8.72], [-3.59, 9.51, 8.72], [-5.59, 7.06, 8.73], [-3.86, 4.41, 8.6], [-5.59, 2.03, 8.77], [-2.82, 5.04, 10.26], [-0.91, 2.62, 10.36], [-2.75, 0.04, 10.32], [-0.96, 7.6, 10.35], [-0.82, 4.52, 10.32], [-2.77, 2.01, 10.33], [-1.01, 9.48, 10.26], [-2.81, 7.12, 10.34], [-5.59, 10.11, 11.91], [-3.69, 7.68, 11.91], [-5.56, 5.11, 11.91], [-3.73, 2.54, 11.91], [-3.59, 9.58, 11.91], [-5.55, 7.07, 11.91], [-3.83, 4.41, 11.91], [-5.59, 2.08, 11.91], [-2.79, 5.05, 13.51], [-0.89, 2.63, 13.51], [-2.76, 0.05, 13.51], [-0.93, 7.6, 13.51], [-0.8, 4.53, 13.51], [-2.76, 2.01, 13.51], [-1.04, 9.47, 13.51], [-2.79, 7.13, 13.51], [-5.59, 10.11, 15.11], [-3.69, 7.68, 15.11], [-5.56, 5.11, 15.11], [-3.73, 2.54, 15.11], [-3.59, 9.58, 15.11], [-5.55, 7.07, 15.11], [-3.83, 4.41, 15.11], [-5.59, 2.08, 15.11], [-2.79, 5.05, 16.71], [-0.89, 2.63, 16.71], [-2.76, 0.05, 16.71], [-0.93, 7.6, 16.71], [-0.8, 4.53, 16.71], [-2.76, 2.01, 16.71], [-1.04, 9.47, 16.71], [-2.79, 7.13, 16.71], [-5.59, 10.11, 18.31], [-3.69, 7.68, 18.31], [-5.56, 5.11, 18.31], [-3.73, 2.54, 18.31], [-3.59, 9.58, 18.31], [-5.55, 7.07, 18.31], [-3.83, 4.41, 18.31], [-5.59, 2.08, 18.31], [-2.81, 5.03, 19.97], [-0.9, 2.62, 19.9], [-2.78, 0.06, 19.92], [-0.95, 7.6, 19.87], [-0.81, 4.52, 19.91], [-2.77, 2.03, 19.93], [-1.05, 9.47, 19.9], [-2.8, 7.11, 19.89], [-5.63, 10.1, 21.57], [-3.72, 7.66, 21.47], [-5.54, 5.11, 21.53], [-3.75, 2.56, 21.53], [-3.64, 9.57, 21.5], [-5.57, 7.06, 21.49], [-3.8, 4.43, 21.65], [-5.59, 2.07, 21.46], [-2.79, 4.98, 23.38], [-0.9, 2.58, 23.11], [-2.8, 0.06, 23.09], [-0.99, 7.6, 22.92], [-0.81, 4.47, 23.11], [-2.78, 2.0, 23.14], [-1.1, 9.46, 23.04], [-2.79, 7.06, 23.01], [-5.66, 9.95, 24.84], [-3.62, 7.74, 24.54], [-5.54, 5.08, 24.71], [-3.89, 2.39, 24.65], [-3.61, 9.64, 24.69], [-5.43, 7.01, 24.6], [-3.89, 4.23, 25.01], [-5.69, 1.94, 24.49], [-8.47, 4.99, 6.9], [-6.7, 2.71, 7.48], [-8.17, 0.13, 7.35], [-6.78, 7.66, 7.39], [-6.54, 4.47, 7.19], [-8.33, 1.93, 7.27], [-6.63, 9.41, 6.98], [-8.4, 6.93, 7.26], [-11.16, 10.06, 8.58], [-9.32, 7.6, 8.72], [-0.02, 5.1, 8.68], [-9.35, 2.55, 8.72], [-9.18, 9.51, 8.72], [-11.18, 7.06, 8.73], [-9.46, 4.41, 8.6], [-11.18, 2.03, 8.77], [-8.41, 5.04, 10.26], [-6.5, 2.62, 10.36], [-8.34, 0.04, 10.32], [-6.55, 7.6, 10.35], [-6.41, 4.52, 10.32], [-8.36, 2.01, 10.33], [-6.6, 9.48, 10.26], [-8.4, 7.12, 10.34], [-11.18, 10.11, 11.91], [-9.28, 7.68, 11.91], [-11.15, 5.11, 11.91], [-9.32, 2.54, 11.91], [-9.19, 9.58, 11.91], [-11.14, 7.07, 11.91], [-9.43, 4.41, 11.91], [-11.18, 2.08, 11.91], [-8.39, 5.05, 13.51], [-6.48, 2.63, 13.51], [-8.35, 0.05, 13.51], [-6.53, 7.6, 13.51], [-6.39, 4.53, 13.51], [-8.35, 2.01, 13.51], [-6.63, 9.47, 13.51], [-8.39, 7.13, 13.51], [-11.18, 10.11, 15.11], [-9.28, 7.68, 15.11], [-11.15, 5.11, 15.11], [-9.32, 2.54, 15.11], [-9.19, 9.58, 15.11], [-11.14, 7.07, 15.11], [-9.43, 4.41, 15.11], [-11.18, 2.08, 15.11], [-8.39, 5.05, 16.71], [-6.48, 2.63, 16.71], [-8.35, 0.05, 16.71], [-6.53, 7.6, 16.71], [-6.39, 4.53, 16.71], [-8.35, 2.01, 16.71], [-6.63, 9.47, 16.71], [-8.39, 7.13, 16.71], [-11.18, 10.11, 18.31], [-9.28, 7.68, 18.31], [-11.15, 5.11, 18.31], [-9.32, 2.54, 18.31], [-9.19, 9.58, 18.31], [-11.14, 7.07, 18.31], [-9.43, 4.41, 18.31], [-11.18, 2.08, 18.31], [-8.39, 5.04, 19.94], [-6.48, 2.62, 19.89], [-8.35, 0.04, 19.92], [-6.53, 7.6, 19.9], [-6.38, 4.53, 19.93], [-8.36, 2.01, 19.9], [-6.62, 9.48, 19.93], [-8.38, 7.11, 19.9], [-11.18, 0.0, 21.5], [-9.29, 7.65, 21.48], [-11.16, 5.09, 21.52], [-9.35, 2.55, 21.48], [-9.19, 9.55, 21.52], [-11.15, 7.04, 21.42], [-9.42, 4.42, 21.57], [-0.02, 2.07, 21.49], [-8.4, 5.03, 23.22], [-6.54, 2.6, 23.0], [-8.4, 10.1, 23.17], [-6.53, 7.57, 23.1], [-6.4, 4.51, 23.13], [-8.37, 1.98, 23.04], [-6.68, 9.41, 23.17], [-8.38, 7.08, 23.09], [-0.16, 9.96, 24.76], [-9.43, 7.63, 24.55], [-0.04, 5.1, 24.74], [-9.31, 2.55, 24.59], [-9.33, 9.47, 24.72], [-11.19, 7.06, 24.4], [-9.44, 4.46, 24.86], [-11.14, 1.97, 24.63], [-3.11, 8.27, 39.28], [-9.19, 0.59, 38.85], [-1.15, 9.97, 38.96], [-6.65, 9.81, 39.05], [-4.06, 0.53, 38.57], [-4.59, 3.15, 38.69], [-5.42, 7.59, 38.08], [-6.82, 2.06, 37.61], [-7.58, 6.5, 36.95], [-8.16, 9.1, 36.78], [0.02, 9.84, 36.69], [-5.66, 9.88, 36.65], [-3.06, 9.1, 36.48], [-9.06, 1.44, 36.22], [-4.36, 2.0, 35.9], [-5.64, 7.63, 35.14], [-6.48, 3.14, 34.76], [-6.99, 0.54, 34.47], [-10.03, 9.89, 34.35], [-4.43, 9.9, 34.35], [-1.86, 0.54, 34.22], [-7.96, 8.21, 33.97], [-3.17, 7.65, 33.54], [-4.51, 2.04, 32.86], [-5.32, 6.53, 32.44], [-5.83, 9.14, 32.17], [-8.86, 9.89, 32.05], [-3.27, 9.9, 32.05], [-6.29, 4.08, 31.92], [-6.8, 1.47, 31.67], [-7.63, 7.07, 31.25], [-3.36, 7.62, 30.58], [-4.19, 3.16, 30.18], [-4.7, 0.53, 29.89], [-7.71, 9.91, 29.74], [-2.18, 9.85, 29.63], [-5.19, 5.55, 29.57], [-5.7, 8.18, 29.49], [-6.46, 2.63, 28.98], [-7.72, 7.08, 28.24], [-8.77, 1.6, 28.01], [-3.32, 9.16, 26.8], [-6.45, 9.86, 27.48], [-0.73, 9.83, 27.34], [-9.25, 9.31, 26.89], [-4.49, 1.5, 27.32], [-5.4, 7.26, 26.71], [-6.78, 2.3, 26.21], [-8.7, 3.22, 39.28], [-3.6, 5.64, 38.85], [-6.74, 4.91, 38.96], [-1.06, 4.76, 39.05], [-9.65, 5.59, 38.57], [-10.18, 8.21, 38.69], [-11.01, 2.53, 38.08], [-1.23, 7.12, 37.61], [-1.99, 1.44, 36.95], [-2.57, 4.05, 36.78], [-5.57, 4.79, 36.69], [-0.07, 4.83, 36.65], [-8.65, 4.05, 36.48], [-3.47, 6.49, 36.22], [-9.95, 7.05, 35.9], [-0.05, 2.57, 35.14], [-0.89, 8.2, 34.76], [-1.4, 5.6, 34.47], [-4.44, 4.83, 34.35], [-10.03, 4.85, 34.35], [-7.45, 5.6, 34.22], [-2.37, 3.16, 33.97], [-8.77, 2.59, 33.54], [-10.11, 7.09, 32.86], [-10.91, 1.47, 32.44], [-0.24, 4.08, 32.17], [-3.26, 4.83, 32.05], [-8.86, 4.84, 32.05], [-0.7, 9.14, 31.92], [-1.21, 6.52, 31.67], [-2.04, 2.01, 31.23], [-8.96, 2.58, 30.61], [-9.78, 8.2, 30.22], [-10.29, 5.57, 29.89], [-2.11, 4.85, 29.72], [-7.76, 4.8, 29.65], [-10.76, 0.51, 29.65], [-0.1, 3.14, 29.46], [-0.87, 7.65, 29.01], [-2.15, 2.04, 28.25], [-3.11, 6.6, 27.93], [-9.11, 4.12, 26.83], [-0.84, 4.82, 27.4], [-6.51, 4.82, 27.16], [-3.89, 4.15, 27.09], [-10.05, 6.69, 27.33], [-11.09, 2.22, 26.66], [-1.06, 7.36, 26.17]], "largest_force_eV_per_A": 0.075}, "run_times": ["structure search with the learned potential PET-MAD and D3 (288 atoms): 1,180 s on 16 vCPUs (Intel Xeon).", "r²SCAN+rVV10 potentials and edges of a bulk crystal in our DFT code (8 atoms): 4 s on 16 vCPUs (AMD EPYC).", "HSE06 band edges of a bulk crystal in our DFT code (8 atoms): 8 s on 16 vCPUs (AMD EPYC).", "r²SCAN+rVV10 relaxation of a slab in our DFT code, 7 runs (96 to 288 atoms): 123 to 2,367 s each on 16 vCPUs (AMD EPYC, Intel Xeon).", "r²SCAN+rVV10 single point of a slab in our DFT code, 3 runs (288 atoms): 492 to 637 s each on 60 vCPUs (AMD EPYC, Intel Xeon).", "r²SCAN+rVV10 single point of a slab in our DFT code, 4 runs (96 to 192 atoms): 126 to 456 s each on 16 vCPUs (Intel Xeon)."]}